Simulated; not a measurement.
{"series": "Pairs of an interstitial O with a defect on a site of Si in β-Si3N4, at the charge -1", "what_changes": "the partner", "about": "These values are gathered from the members' own records, and the series may have further members that aren't given here. A pair of members is compared in the methods that have both. The methods disagree on it if two put it in opposite orders, each by more than any stated margin, and it's otherwise too close to tell if one is within that margin. Signs are counted likewise. A percentage is null where the mean size is within the margin. Agreement between methods doesn't show that they're right.", "quantities": [{"quantity": "the relaxation volume with the Fermi level tied to the valence band's edge, in Å³", "methods_and_checks": ["Plane-wave PAW DFT, from supercells' stresses, with each method on its own lattice. Against measurements, and as a share of their mean size, HSE06 missed the volumes of 12 dopants in Si, Ge, GaAs and diamond by 20% on average, the pressure shifts of 16 levels in Si, Ge, GaAs and InP by 19%, and the traceless dipoles of 6 defects in Si and diamond by 26%, with every clear sign right. Most of those levels' shifts are largely the band's own. No other host was checked, and so no oxide or nitride."], "members": [{"member": "Al on a site of Si", "HSE06": 6.7, "DD-r²SCAN": 6.5, "r²SCAN": 6.7}, {"member": "B on a site of Si", "HSE06": -4.9, "DD-r²SCAN": -4.8, "r²SCAN": -4.7}, {"member": "Mg on a site of Si", "HSE06": 12.3, "DD-r²SCAN": 11.9, "r²SCAN": 12.0}, {"member": "P on a site of Si", "HSE06": 2.1, "DD-r²SCAN": 2.1, "r²SCAN": 2.3}], "agreement": {"margin": 0.7, "all methods": {"on_each_member's_sign": {"agree": 4, "disagree": 0}, "on_each_pair's_order": {"agree": 6, "disagree": 0}}, "DD-r²SCAN against HSE06": {"on_each_member's_sign": {"agree": 4, "disagree": 0}, "on_each_pair's_order": {"agree": 6, "disagree": 0}, "mean_difference": -0.125, "mean_absolute_difference_as_percent_of_the_mean_size": 2.7, "mean_absolute_difference_in_changes_between_members_as_percent_of_their_mean_size": 3.0}, "r²SCAN against HSE06": {"on_each_member's_sign": {"agree": 4, "disagree": 0}, "on_each_pair's_order": {"agree": 6, "disagree": 0}, "mean_difference": 0.025, "mean_absolute_difference_as_percent_of_the_mean_size": 2.7, "mean_absolute_difference_in_changes_between_members_as_percent_of_their_mean_size": 3.0}}}]}